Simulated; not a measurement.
{"material": "P-3m1 SrMg₂Bi₂(0001) on F-43m GaSb(110)", "family": "junctions of semiconductors and insulators", "design": {"substrate": "GaSb", "film": "SrMg2Bi2", "fit": 1}, "method": "One abrupt interface between two stoichiometric slabs in vacuum, at 0 K, with the film strained to the substrate. Indices are on the axes of each space group's standard setting. Each crystal was relaxed beforehand in r²SCAN+rVV10 in VASP. The learned potential PET-MAD ranked its faces and endings, and with D3 chose the arrangement, and but for magnetic metals and some other magnets set the film's thinning and inner displacements and each slab's far face, which DFT holds as they are. r²SCAN+rVV10 in our DFT code (PAW, 480 eV, dipole correction) relaxed up to 6 Å on each side of the interface, and the same atoms of each slab alone, for up to three pairs of endings. The values are those of the pair with the highest work of separation less the cost of its two cuts, which is the potential's less what the bare slabs gain in DFT. Band edges are those of the unstrained bulk crystals in HSE06, plus any spin–orbit shift, lined up by the atoms' potentials in each slab's middle, and followed to the interface along any field there. The spin–orbit shifts of SrMg₂Bi₂ are HSE06's own, on that build. They're how far the whole zone's edges move, against the mean potential, when the coupling is turned on. The spin–orbit shifts of GaSb are from r²SCAN in VASP.", "check_against_measurements": {"summary": "The valence offsets were compared with published measurements on 103 pairs, whatever face was measured, and the conduction offsets on 40, many of them derived from measured gaps. They were 0.91 and 0.93 eV off (root mean square). Half of the valence offsets were within 0.38 eV, but 19 missed by over 1 eV, and the worst by 3.9 eV. Sorted afterwards, those with a face that is said to be made neutral by a partly filled plane, or with a warning of a field, did no better than predicting no change, and those with a gap of over 6 eV were about 1.2 eV off. The work and the dipole are unchecked. About a fifth of the library was added after this comparison: most of its magnets, ordered alloys and semimetals, every crystal of over 24 atoms, and those with Pr, Nd or a noble gas.", "properties": {"valence offset": {"bar": "missed, with a mean error in a change of 0.92 eV, against a bar of 0.35 and 1.76 for predicting no change", "least_change_taken_as_resolved": "0.95 eV"}, "conduction offset": {"bar": "missed, with a mean error in a change of 0.70 eV, against a bar of 0.35 and 1.42 for predicting no change", "least_change_taken_as_resolved": "0.95 eV"}}}, "known_limit": "Our DFT code often warns that a k-mesh, which is shifted off Γ, lacks the crystal's symmetry. For 107 bulk crystals with that warning, the HSE06 gaps were within 0.1 eV of VASP's. Its effect on the slabs is untested.", "warnings": ["Nothing tests how far the two crystals would react in time, or whether this interface could be grown. Other faces, endings or oxygen contents can give very different values."], "caution": "Some of these results are doubtful; see the notes after them.", "substrate": {"formula": "GaSb", "space_group": "F-43m", "lattice_lengths_A": [6.11, 6.11, 6.11], "face": "(110)", "cells_in_the_ending": 1, "outer_planes_before_relaxing": "GaSb, GaSb at 2.2 Å", "on_the_relaxed_bare_face": "each element's outermost atom lies at a depth of 0.0 Å for Sb and 0.8 Å for Ga", "hse06_gap_eV": 0.61, "r2scan_rvv10_gap_without_spin_orbit_coupling_eV": 0.49, "spin_orbit_coupling_included": true, "bare_ionisation_energy_eV": 4.56, "bare_electron_affinity_eV": 3.95}, "film": {"formula": "SrMg2Bi2", "space_group": "P-3m1", "lattice_lengths_A": [4.796, 4.796, 7.939], "face": "(0001)", "cells_in_the_ending": 1, "outer_planes_before_relaxing": "Mg, Bi at 1.0 Å, Sr at 3.0 Å", "on_the_relaxed_bare_face": "each element's outermost atom lies at a depth of 0.0 Å for Mg, 0.5 Å for Bi and 2.6 Å for Sr", "note": "The lattice lengths are the unstrained crystal's, and the bare levels the strained film's.", "hse06_gap_eV": 0.48, "r2scan_rvv10_gap_without_spin_orbit_coupling_eV": 1.14, "spin_orbit_coupling_included": true, "bare_ionisation_energy_eV": 3.66, "bare_electron_affinity_eV": 3.18}, "fit": "5 cells of SrMg₂Bi₂(0001) on 4 of GaSb(110), with [1-100] along [1-10], in 105.6 Å² and 163 atoms; the film is strained by +4.0% and +1.9% in the plane and −1.8% along its normal", "values": {"valence_offset_eV": 0.2, "conduction_offset_eV": 0.07, "work_of_separation_J_per_m2": 0.57, "shortest_distance_across_A": 2.74, "interface_dipole_eV": -0.7, "alignment": "between types I and II, as the two conduction edges are nearly level"}, "standard_errors": {}, "definitions": {"valence_offset_eV": "The film's valence edge less the substrate's.", "conduction_offset_eV": "The film's conduction edge less the substrate's.", "work_of_separation_J_per_m2": "The energy to part the interface into two relaxed slabs, with the film still strained.", "shortest_distance_across_A": "The shortest distance between an atom of the substrate and one of the film.", "interface_dipole_eV": "How far joining raises the film's levels against the substrate's, from where a common vacuum level puts them."}, "search": ["the learned potential PET-MAD, with D3's dispersion, relaxed 32 placings, and has a work of separation of 0.59 J/m² for this one", "GaSb ends, before relaxing and in one cell of its face, in GaSb, GaSb at 2.2 Å", "SrMg₂Bi₂ ends, before relaxing and in one cell of its face, in Mg, Bi at 1.0 Å, Sr at 3.0 Å"], "other_endings": [], "bonding": "shortest distance across 2.74 Å (Mg–Sb, the film's atom first); contacts within 1.17 times their covalent radii and 0.7 Å of both atoms' shortest: Mg–Sb 4.7 per nm² at 2.74–3.25 Å, Bi–Ga 2.8 per nm² at 2.88–3.03 Å", "structure": {"cell_A": [[-8.64, 0.0, 0.0], [-4.32, -12.219, 0.0], [0.0, 0.0, 60.48]], "symbols": "Ga Sb Ga Sb Ga Sb Ga Sb Ga Sb Ga Sb Ga Sb Ga Sb Ga Sb Ga Sb Ga Sb Ga Sb Ga Sb Ga Sb Ga Sb Ga Sb Ga Sb Ga Sb Ga Sb Ga Sb Ga Sb Ga Sb Ga Sb Ga Sb Ga Sb Ga Sb Ga Sb Ga Sb Ga Sb Ga Sb Ga Sb Ga Sb Ga Sb Ga Sb Ga Sb Ga Sb Ga Sb Ga Sb Ga Sb Ga Sb Ga Sb Ga Sb Ga Sb Ga Sb Mg Bi Sr Bi Mg Mg Bi Sr Bi Mg Mg Bi Sr Bi Mg Mg Bi Sr Bi Mg Mg Bi Sr Bi Mg Mg Bi Sr Bi Mg Mg Bi Sr Bi Mg Mg Bi Sr Bi Mg Mg Bi Sr Bi Mg Mg Bi Sr Bi Mg Mg Bi Sr Bi Mg Mg Bi Sr Bi Mg Mg Bi Sr Bi Mg Mg Bi Sr Bi Mg Mg Bi Sr Bi Mg", "substrate_atoms": 88, "positions_from_the_learned_potential_A": [[-4.33, -5.65, 8.4], [-6.49, -4.37, 7.62], [-6.48, -3.08, 9.96], [-4.32, -1.54, 10.09], [-8.64, -6.1, 12.23], [-6.48, -4.56, 12.2], [-6.48, -3.05, 14.38], [-8.64, -1.53, 14.38], [-8.64, -6.11, 16.54], [-6.48, -4.58, 16.54], [-6.48, -3.05, 18.7], [-8.64, -1.53, 18.7], [-8.64, -6.11, 20.86], [-6.48, -4.58, 20.86], [-6.48, -3.05, 23.02], [-8.64, -1.53, 23.02], [-8.64, -6.08, 25.14], [-6.48, -4.58, 25.16], [-6.5, -2.99, 27.27], [-8.67, -1.5, 27.47], [-8.68, -5.85, 29.09], [-6.48, -4.53, 29.38], [-8.65, -5.65, 8.4], [-2.17, -4.37, 7.62], [-2.16, -3.08, 9.96], [-8.64, -1.54, 10.09], [-4.32, -6.1, 12.23], [-2.16, -4.56, 12.2], [-2.16, -3.05, 14.38], [-4.32, -1.53, 14.38], [-4.32, -6.11, 16.54], [-2.16, -4.58, 16.54], [-2.16, -3.05, 18.7], [-4.32, -1.53, 18.7], [-4.32, -6.11, 20.86], [-2.16, -4.58, 20.86], [-2.16, -3.05, 23.02], [-4.32, -1.53, 23.02], [-4.33, -6.14, 25.23], [-2.17, -4.6, 25.16], [-2.13, -3.09, 27.31], [-4.3, -1.56, 27.38], [-4.31, -6.04, 29.58], [-2.16, -4.4, 29.63], [-4.33, -11.76, 8.4], [-6.49, -10.48, 7.62], [-6.48, -9.19, 9.96], [-4.32, -7.65, 10.09], [-8.64, -12.2, 12.23], [-6.48, -10.67, 12.2], [-6.48, -9.16, 14.38], [-8.64, -7.64, 14.38], [-4.32, 0.0, 16.54], [-6.48, -10.69, 16.54], [-6.48, -9.16, 18.7], [-8.64, -7.64, 18.7], [-4.32, 0.0, 20.86], [-6.48, -10.69, 20.86], [-6.48, -9.16, 23.02], [-8.64, -7.64, 23.02], [-4.3, -0.02, 25.21], [-6.47, -10.7, 25.15], [-6.49, -9.18, 27.29], [-8.66, -7.67, 27.24], [-4.37, -0.08, 29.59], [-6.62, -10.58, 29.48], [-8.65, -11.76, 8.4], [-10.81, -10.48, 7.62], [-10.8, -9.19, 9.96], [-8.64, -7.65, 10.09], [-4.32, -12.2, 12.23], [-10.8, -10.67, 12.2], [-10.8, -9.16, 14.38], [-4.32, -7.64, 14.38], [0.0, 0.0, 16.54], [-10.8, -10.69, 16.54], [-10.8, -9.16, 18.7], [-4.32, -7.64, 18.7], [0.0, 0.0, 20.86], [-10.8, -10.69, 20.86], [-10.8, -9.16, 23.02], [-4.32, -7.64, 23.02], [-8.65, -0.04, 25.23], [-10.81, -10.74, 25.14], [-10.81, -9.19, 27.26], [-4.31, -7.66, 27.43], [-4.39, -11.94, 29.57], [-10.79, -10.61, 29.45], [-4.41, -1.67, 52.86], [-10.17, -11.45, 52.37], [-7.28, -11.45, 50.29], [-4.41, -1.67, 48.29], [-10.18, -11.45, 47.38], [-4.4, -1.67, 45.36], [-10.17, -11.45, 44.44], [-7.29, -11.45, 42.47], [-4.41, -1.67, 40.5], [-10.18, -11.45, 39.58], [-4.4, -1.67, 37.56], [-10.17, -11.45, 36.65], [-7.32, -11.47, 34.62], [-4.38, -1.52, 32.22], [-10.25, -11.2, 32.1], [-8.73, -4.11, 52.86], [-1.53, -1.67, 52.37], [-7.28, -1.67, 50.29], [-8.73, -4.11, 48.29], [-1.53, -1.67, 47.38], [-8.72, -4.11, 45.36], [-1.53, -1.67, 44.44], [-7.29, -1.67, 42.47], [-8.73, -4.11, 40.5], [-1.53, -1.67, 39.58], [-8.72, -4.11, 37.56], [-1.53, -1.67, 36.65], [-7.29, -1.65, 34.71], [-8.73, -4.13, 33.14], [-1.51, -2.13, 31.68], [-8.73, -9.0, 52.86], [-10.17, -6.56, 52.37], [-7.28, -6.56, 50.29], [-8.73, -9.0, 48.29], [-10.18, -6.56, 47.38], [-8.72, -9.0, 45.36], [-10.17, -6.56, 44.44], [-7.29, -6.56, 42.47], [-8.73, -9.0, 40.5], [-10.18, -6.56, 39.58], [-8.72, -9.0, 37.56], [-10.17, -6.56, 36.65], [-7.26, -6.59, 34.72], [-8.75, -8.87, 32.87], [-10.07, -6.43, 31.95], [-4.41, -6.56, 52.86], [-5.85, -4.12, 52.37], [-2.96, -4.12, 50.29], [-4.41, -6.56, 48.29], [-5.86, -4.11, 47.38], [-4.4, -6.56, 45.36], [-5.85, -4.11, 44.44], [-2.97, -4.12, 42.47], [-4.41, -6.56, 40.5], [-5.86, -4.11, 39.58], [-4.4, -6.56, 37.56], [-5.85, -4.11, 36.65], [-2.99, -4.11, 34.69], [-4.43, -6.64, 32.36], [-6.03, -3.98, 32.03], [-4.41, -11.44, 52.86], [-5.85, -9.0, 52.37], [-11.6, -9.0, 50.29], [-4.41, -11.45, 48.29], [-5.86, -9.0, 47.38], [-4.4, -11.44, 45.36], [-5.85, -9.0, 44.44], [-11.61, -9.0, 42.47], [-4.41, -11.45, 40.5], [-5.86, -9.0, 39.58], [-4.4, -11.44, 37.56], [-5.85, -9.0, 36.65], [-11.64, -8.98, 34.64], [-4.5, -11.74, 32.56], [-6.02, -9.17, 31.84]], "relaxed_positions_A": [[-4.33, -5.65, 8.4], [-6.49, -4.37, 7.62], [-6.48, -3.08, 9.96], [-4.32, -1.54, 10.09], [-8.64, -6.1, 12.23], [-6.48, -4.56, 12.2], [-6.48, -3.05, 14.38], [-8.64, -1.53, 14.38], [-8.64, -6.11, 16.54], [-6.48, -4.58, 16.54], [-6.48, -3.05, 18.7], [-8.64, -1.53, 18.7], [-8.64, -6.11, 20.86], [-6.48, -4.58, 20.86], [-6.48, -3.05, 23.02], [-8.64, -1.53, 23.02], [-8.64, -6.07, 25.13], [-6.47, -4.58, 25.16], [-6.5, -2.99, 27.26], [-8.67, -1.5, 27.48], [-8.68, -5.79, 29.04], [-6.46, -4.52, 29.39], [-8.65, -5.65, 8.4], [-2.17, -4.37, 7.62], [-2.16, -3.08, 9.96], [-8.64, -1.54, 10.09], [-4.32, -6.1, 12.23], [-2.16, -4.56, 12.2], [-2.16, -3.05, 14.38], [-4.32, -1.53, 14.38], [-4.32, -6.11, 16.54], [-2.16, -4.58, 16.54], [-2.16, -3.05, 18.7], [-4.32, -1.53, 18.7], [-4.32, -6.11, 20.86], [-2.16, -4.58, 20.86], [-2.16, -3.05, 23.02], [-4.32, -1.53, 23.02], [-4.33, -6.15, 25.23], [-2.18, -4.61, 25.14], [-2.12, -3.11, 27.29], [-4.28, -1.57, 27.4], [-4.31, -6.04, 29.56], [-2.18, -4.37, 29.64], [-4.33, -11.76, 8.4], [-6.49, -10.48, 7.62], [-6.48, -9.19, 9.96], [-4.32, -7.65, 10.09], [-8.64, -12.2, 12.23], [-6.48, -10.67, 12.2], [-6.48, -9.16, 14.38], [-8.64, -7.64, 14.38], [-4.32, 0.0, 16.54], [-6.48, -10.69, 16.54], [-6.48, -9.16, 18.7], [-8.64, -7.64, 18.7], [-4.32, 0.0, 20.86], [-6.48, -10.69, 20.86], [-6.48, -9.16, 23.02], [-8.64, -7.64, 23.02], [-4.3, -0.02, 25.21], [-6.47, -10.7, 25.16], [-6.49, -9.18, 27.31], [-8.66, -7.67, 27.25], [-4.4, -0.06, 29.59], [-6.63, -10.58, 29.5], [-8.65, -11.76, 8.4], [-10.81, -10.48, 7.62], [-10.8, -9.19, 9.96], [-8.64, -7.65, 10.09], [-4.32, -12.2, 12.23], [-10.8, -10.67, 12.2], [-10.8, -9.16, 14.38], [-4.32, -7.64, 14.38], [0.0, 0.0, 16.54], [-10.8, -10.69, 16.54], [-10.8, -9.16, 18.7], [-4.32, -7.64, 18.7], [0.0, 0.0, 20.86], [-10.8, -10.69, 20.86], [-10.8, -9.16, 23.02], [-4.32, -7.64, 23.02], [-8.66, -0.04, 25.23], [-10.8, -10.74, 25.14], [-10.8, -9.21, 27.25], [-4.3, -7.68, 27.43], [-4.39, -11.94, 29.56], [-10.8, -10.57, 29.47], [-4.4, -1.65, 52.87], [-10.17, -11.43, 52.38], [-7.28, -11.43, 50.31], [-4.41, -1.65, 48.31], [-10.17, -11.43, 47.39], [-4.4, -1.65, 45.38], [-10.17, -11.43, 44.46], [-7.29, -11.43, 42.49], [-4.41, -1.65, 40.52], [-10.17, -11.43, 39.6], [-4.4, -1.65, 37.58], [-10.17, -11.43, 36.66], [-7.31, -11.45, 34.64], [-4.37, -1.49, 32.24], [-10.25, -11.18, 32.12], [-8.72, -4.1, 52.87], [-1.53, -1.65, 52.38], [-7.28, -1.65, 50.31], [-8.73, -4.1, 48.31], [-1.53, -1.65, 47.39], [-8.72, -4.1, 45.38], [-1.53, -1.65, 44.46], [-7.29, -1.65, 42.49], [-8.73, -4.1, 40.52], [-1.53, -1.65, 39.6], [-8.72, -4.1, 37.58], [-1.53, -1.65, 36.66], [-7.3, -1.63, 34.74], [-8.73, -4.13, 33.14], [-1.51, -2.12, 31.66], [-8.72, -8.98, 52.87], [-10.17, -6.54, 52.38], [-7.28, -6.54, 50.31], [-8.73, -8.98, 48.31], [-10.17, -6.54, 47.39], [-8.72, -8.98, 45.38], [-10.17, -6.54, 44.46], [-7.29, -6.54, 42.49], [-8.73, -8.98, 40.52], [-10.17, -6.54, 39.6], [-8.72, -8.98, 37.58], [-10.17, -6.54, 36.66], [-7.25, -6.57, 34.75], [-8.74, -8.86, 32.9], [-10.08, -6.45, 32.02], [-4.4, -6.54, 52.87], [-5.85, -4.1, 52.38], [-2.96, -4.1, 50.31], [-4.41, -6.54, 48.31], [-5.85, -4.1, 47.39], [-4.4, -6.54, 45.38], [-5.85, -4.1, 44.46], [-2.97, -4.1, 42.49], [-4.41, -6.54, 40.52], [-5.85, -4.1, 39.6], [-4.4, -6.54, 37.58], [-5.85, -4.1, 36.66], [-3.0, -4.09, 34.72], [-4.43, -6.62, 32.38], [-6.04, -3.94, 32.03], [-4.4, -11.43, 52.87], [-5.85, -8.99, 52.38], [-11.6, -8.99, 50.31], [-4.41, -11.43, 48.31], [-5.85, -8.98, 47.39], [-4.4, -11.43, 45.38], [-5.85, -8.98, 44.46], [-11.61, -8.98, 42.49], [-4.41, -11.43, 40.52], [-5.85, -8.98, 39.6], [-4.4, -11.43, 37.58], [-5.85, -8.98, 36.66], [-11.64, -8.95, 34.68], [-4.49, -11.73, 32.58], [-6.0, -9.15, 31.84]], "largest_force_eV_per_A": 0.033}, "notes_on_the_results": {"warnings": ["The comparison with measurements had no search of the whole zone, and took every spin–orbit shift from r²SCAN, so it doesn't test how the edges of SrMg₂Bi₂ are found here."]}, "run_times": ["structure search with the learned potential PET-MAD and D3 (163 atoms): 264 s on 16 vCPUs (AMD EPYC).", "r²SCAN+rVV10 potentials and edges of a bulk crystal in our DFT code, 2 runs (2 to 5 atoms): 4 to 5 s each on 16 vCPUs (AMD EPYC).", "HSE06 band edges of a bulk crystal in our DFT code, 2 runs (2 to 5 atoms): 8 to 10 s each on 16 vCPUs (AMD EPYC).", "r²SCAN+rVV10 relaxation of a slab in our DFT code, 3 runs (75 to 163 atoms): 65 to 472 s each on 16 vCPUs (AMD EPYC, Intel Xeon).", "r²SCAN+rVV10 single point of a slab in our DFT code, 3 runs (75 to 163 atoms): 83 to 536 s each on 16 vCPUs (AMD EPYC).", "HSE06 band edges of GaSb, at listed points and over the zone, in our DFT code (2 atoms): 11 s on 16 vCPUs (AMD EPYC).", "HSE06 band edges of SrMg₂Bi₂, at listed points and over the zone, in our DFT code (5 atoms): 22 s on 16 vCPUs (Intel Xeon).", "HSE06 band edges of SrMg₂Bi₂ over the zone, without and with spin–orbit coupling, each started from r²SCAN, in our DFT code (5 atoms): 219 s on 16 vCPUs (Intel Xeon)."]}